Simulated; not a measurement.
{"series": "Reactions of Ru(C2H5)Cp(CO)2, by its Ru–Cp, at models of a dielectric's sites", "what_changes": "the site", "about": "These values are gathered from the members' own records, and the series may have further members that aren't given here. A pair of members is compared in the methods that have both. The methods disagree on it if two put it in opposite orders, each by more than any stated margin, and it's otherwise too close to tell if one is within that margin. Signs are counted likewise. A percentage is null where the mean size is within the margin. Agreement between methods doesn't show that they're right.", "quantities": [{"quantity": "the reaction's enthalpy at 298 K, in kJ/mol", "methods_and_checks": ["Single points in def2-TZVPD in PySCF, on ωB97X-D3(BJ) structures (or in a few cases ωB97X-V's) that the learned potential OrbMol-v2 proposed, with harmonic thermal terms. Each is one reaction of free molecules in the gas, which was listed by rule, and the pair may react faster in another way. Against measurements on small molecules, ωB97M-V missed three of our five marks. Its reaction enthalpies are off by 7 kJ/mol on average (8%) in 27 cases with no transition metal, which passed, and by 20 (24%) in 14 with one, which missed. Its 16 rates of abstraction are off threefold on average, which passed. Its 12 other rates are off twentyfold, and their changes between like cases by 106%, which missed. The worst are its only two of transition metals: Ti(NMe2)4 with NH3 is ten million times too slow, for no known reason, and Fe(CO)4 with H2, which changes spin, 20,000 times too fast. Its 20 activation energies are off by 7 kJ/mol (42%), which missed. In that order CCSD(T), which lacks that Ti case, is off by 6%, 16%, elevenfold, eightfold and 21%. Four more cases have no calculated rate. Nearly all the rates are of silanes and germanes, and none is of Mo, W, Ru, Rh or Ir, nor of an exchange between centres, a silylation, an addition to an oxo or a transfer of O. The second reactant is a small molecule that stands for one site of a surface, and its other groups only cap the bonds that would go on into the solid. It's free in the gas, so it lacks the solid's stiffness, crowding and neighbouring sites, and a cap that bends round and binds can set a value or a trend. Each molecule is taken as a monomer, though some dimerise, as many of Al's do. No site's model was checked against a measurement on a surface. So a small difference between two sites may be chance."], "members": [{"member": "a chloride (silica, as SiCl(OSiH3)3), at its Si–Cl: Ru(C2H5)Cp(CO)2 + SiCl(OSiH3)3 → Ru(C2H5)Cl(CO)2 + Si(OSiH3)3(cyclo[CHCHCHCHCH]) (Cp is cyclopentadienyl, C5H5)", "ωB97M-V": 171.8, "PW6B95-D3(BJ)": 163.1, "PBE0-D3(BJ)": 159.6, "r²SCAN-D4": 157.3}, {"member": "a fluoride (silica, as SiF(OSiH3)3), at its Si–F: Ru(C2H5)Cp(CO)2 + SiF(OSiH3)3 → Ru(C2H5)F(CO)2 + Si(OSiH3)3(cyclo[CHCHCHCHCH]) (Cp is cyclopentadienyl, C5H5)", "note": "Its own record has doubts.", "ωB97M-V": 278.0, "PW6B95-D3(BJ)": 271.2, "PBE0-D3(BJ)": 264.3, "r²SCAN-D4": 255.3}, {"member": "a hydride (silica, as SiH(OSiH3)3), at its Si–H: Ru(C2H5)Cp(CO)2 + SiH(OSiH3)3 → RuH(C2H5)(CO)2 + Si(OSiH3)3(cyclo[CHCHCHCHCH]) (Cp is cyclopentadienyl, C5H5)", "ωB97M-V": 153.4, "PW6B95-D3(BJ)": 157.4, "PBE0-D3(BJ)": 147.8, "r²SCAN-D4": 145.5}, {"member": "a hydride on nitride (silicon nitride, as SiH(NH2)3), at its Si–H: Ru(C2H5)Cp(CO)2 + SiH(NH2)3 → RuH(C2H5)(CO)2 + Si(NH2)3(cyclo[CHCHCHCHCH]) (Cp is cyclopentadienyl, C5H5)", "ωB97M-V": 164.0, "PW6B95-D3(BJ)": 168.3, "PBE0-D3(BJ)": 158.0, "r²SCAN-D4": 155.5}, {"member": "a lone silanol (silica, as Si(OH)(OSiH3)3), at its Si–OH: Ru(C2H5)Cp(CO)2 + Si(OH)(OSiH3)3 → Ru(C2H5)(OH)(CO)2 + Si(OSiH3)3(cyclo[CHCHCHCHCH]) (Cp is cyclopentadienyl, C5H5)", "ωB97M-V": 273.5, "PW6B95-D3(BJ)": 264.1, "PBE0-D3(BJ)": 256.7, "r²SCAN-D4": 247.4}, {"member": "a methyl (a low-k SiOCH, as Si(CH3)(OSiH3)3), at its Si–CH3: Ru(C2H5)Cp(CO)2 + Si(CH3)(OSiH3)3 → Ru(C2H5)(CH3)(CO)2 + Si(OSiH3)3(cyclo[CHCHCHCHCH]) (Cp is cyclopentadienyl, C5H5)", "note": "Its own record has doubts.", "ωB97M-V": 239.0, "PW6B95-D3(BJ)": 235.6, "PBE0-D3(BJ)": 229.7, "r²SCAN-D4": 225.8}, {"member": "a phenolic hydroxyl (an oxidised carbon mask, or a resist, as C6H5OH), at its H–OC6H5: Ru(C2H5)Cp(CO)2 + C6H5OH → Ru(OC6H5)(C2H5)(CO)2 + CpH (Cp is cyclopentadienyl, C5H5)", "note": "In the product the new group has bent back and binds the metal again (Ru–C 2.33 Å, order 0.16; Ru–C 2.36 Å, order 0.29), which lowers its enthalpy and entropy. A surface may not allow that, unless it's by a neighbouring group of the site itself. Its own record has other doubts.", "ωB97M-V": 147.4, "PW6B95-D3(BJ)": 142.2, "PBE0-D3(BJ)": 142.5, "r²SCAN-D4": 122.3}, {"member": "a silanol on nitride (silicon nitride, as Si(OH)(NH2)3), at its H–OSi(NH2)3: Ru(C2H5)Cp(CO)2 + Si(OH)(NH2)3 → Ru(OSi(NH2)3)(C2H5)(CO)2 + CpH (Cp is cyclopentadienyl, C5H5)", "note": "In the product the new group has bent back and binds the metal again (Ru–N 2.17 Å, order 0.39), which lowers its enthalpy and entropy. A surface may not allow that, unless it's by a neighbouring group of the site itself. Its own record has other doubts.", "ωB97M-V": 100.0, "PW6B95-D3(BJ)": 95.0, "PBE0-D3(BJ)": 94.0, "r²SCAN-D4": 76.8}, {"member": "a silanol, in a model with no Si–H (silica, as Si(OH)4), at its H–OSi(OH)3: Ru(C2H5)Cp(CO)2 + Si(OH)4 → Ru(OSi(OH)3)(C2H5)(CO)2 + CpH (Cp is cyclopentadienyl, C5H5)", "note": "In the product the new group has bent back and binds the metal again (Ru–O 2.19 Å, order 0.25), which lowers its enthalpy and entropy. A surface may not allow that, unless it's by a neighbouring group of the site itself. Its own record has other doubts.", "ωB97M-V": 131.3, "PW6B95-D3(BJ)": 126.9, "PBE0-D3(BJ)": 129.1, "r²SCAN-D4": 108.0}, {"member": "an amino group (silicon nitride, as Si(NH2)4), at its H–NHSi(NH2)3: Ru(C2H5)Cp(CO)2 + Si(NH2)4 → Ru(NHSi(NH2)3)(C2H5)(CO)2 + CpH (Cp is cyclopentadienyl, C5H5)", "note": "In the product the new group has bent back and binds the metal again (Ru–N 2.19 Å, order 0.36), which lowers its enthalpy and entropy. A surface may not allow that, unless it's by a neighbouring group of the site itself.", "ωB97M-V": 116.5, "PW6B95-D3(BJ)": 112.8, "PBE0-D3(BJ)": 107.0, "r²SCAN-D4": 94.0}, {"member": "an amino group (silicon nitride, as Si(NH2)4), at its Si–NH2: Ru(C2H5)Cp(CO)2 + Si(NH2)4 → Ru(C2H5)(NH2)(CO)2 + Si(NH2)3(cyclo[CHCHCHCHCH]) (Cp is cyclopentadienyl, C5H5)", "ωB97M-V": 257.6, "PW6B95-D3(BJ)": 250.3, "PBE0-D3(BJ)": 240.4, "r²SCAN-D4": 233.0}, {"member": "an amino group on oxide (silicon oxynitride, as Si(NH2)(OSiH3)3), at its Si–NH2: Ru(C2H5)Cp(CO)2 + Si(NH2)(OSiH3)3 → Ru(C2H5)(NH2)(CO)2 + Si(OSiH3)3(cyclo[CHCHCHCHCH]) (Cp is cyclopentadienyl, C5H5)", "note": "Its own record has doubts.", "ωB97M-V": 246.9, "PW6B95-D3(BJ)": 238.2, "PBE0-D3(BJ)": 230.9, "r²SCAN-D4": 224.0}, {"member": "an oxygen vacancy, which is an Si–Si bond (silica, as Si(OH)3(Si(OH)3)), at its Si–Si(OH)3: Ru(C2H5)Cp(CO)2 + Si(OH)3(Si(OH)3) → Ru(Si(OH)3)(C2H5)(CO)2 + Si(OH)3(cyclo[CHCHCHCHCH]) (Cp is cyclopentadienyl, C5H5)", "ωB97M-V": 73.4, "PW6B95-D3(BJ)": 80.5, "PBE0-D3(BJ)": 75.3, "r²SCAN-D4": 66.2}], "agreement": {"margin": 4.0, "all methods": {"on_each_member's_sign": {"agree": 13, "disagree": 0}, "on_each_pair's_order": {"agree": 76, "disagree": 1, "too_close_to_tell": 1}}, "PW6B95-D3(BJ) against ωB97M-V": {"on_each_member's_sign": {"agree": 13, "disagree": 0}, "on_each_pair's_order": {"agree": 76, "disagree": 1, "too_close_to_tell": 1}, "mean_difference": -3.63, "mean_absolute_difference_as_percent_of_the_mean_size": 3.3, "mean_absolute_difference_in_changes_between_members_as_percent_of_their_mean_size": 7.3}, "PBE0-D3(BJ) against ωB97M-V": {"on_each_member's_sign": {"agree": 13, "disagree": 0}, "on_each_pair's_order": {"agree": 76, "disagree": 0, "too_close_to_tell": 2}, "mean_difference": -9.04, "mean_absolute_difference_as_percent_of_the_mean_size": 5.2, "mean_absolute_difference_in_changes_between_members_as_percent_of_their_mean_size": 8.5}, "r²SCAN-D4 against ωB97M-V": {"on_each_member's_sign": {"agree": 13, "disagree": 0}, "on_each_pair's_order": {"agree": 76, "disagree": 0, "too_close_to_tell": 2}, "mean_difference": -18.6, "mean_absolute_difference_as_percent_of_the_mean_size": 10.3, "mean_absolute_difference_in_changes_between_members_as_percent_of_their_mean_size": 9.7}}}, {"quantity": "the enthalpy of the fastest path's highest saddle over the free reactants at 298 K, in kJ/mol", "methods_and_checks": ["Single points in def2-TZVPD in PySCF, on ωB97X-D3(BJ) structures (or in a few cases ωB97X-V's) that the learned potential OrbMol-v2 proposed, with harmonic thermal terms. Each is one reaction of free molecules in the gas, which was listed by rule, and the pair may react faster in another way. Against measurements on small molecules, ωB97M-V missed three of our five marks. Its reaction enthalpies are off by 7 kJ/mol on average (8%) in 27 cases with no transition metal, which passed, and by 20 (24%) in 14 with one, which missed. Its 16 rates of abstraction are off threefold on average, which passed. Its 12 other rates are off twentyfold, and their changes between like cases by 106%, which missed. The worst are its only two of transition metals: Ti(NMe2)4 with NH3 is ten million times too slow, for no known reason, and Fe(CO)4 with H2, which changes spin, 20,000 times too fast. Its 20 activation energies are off by 7 kJ/mol (42%), which missed. In that order CCSD(T), which lacks that Ti case, is off by 6%, 16%, elevenfold, eightfold and 21%. Four more cases have no calculated rate. Nearly all the rates are of silanes and germanes, and none is of Mo, W, Ru, Rh or Ir, nor of an exchange between centres, a silylation, an addition to an oxo or a transfer of O. The second reactant is a small molecule that stands for one site of a surface, and its other groups only cap the bonds that would go on into the solid. It's free in the gas, so it lacks the solid's stiffness, crowding and neighbouring sites, and a cap that bends round and binds can set a value or a trend. Each molecule is taken as a monomer, though some dimerise, as many of Al's do. No site's model was checked against a measurement on a surface. So a small difference between two sites may be chance."]}]}